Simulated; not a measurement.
{"reaction": "SiCl(CH3)3 + Si(O)(OSiH3)3 → SiCl(CH2)(CH3)2 + Si(OH)(OSiH3)3", "site": "Si(O)(OSiH3)3 stands for a non-bridging oxygen, which is an Si–O radical. The surface is silica.", "what": "Abstraction. It breaks C–H, and makes O–H.", "about": "In area-selective deposition, unwanted growth often starts at a few sites or flaws of the surface that should stay bare. This is one first reaction at such a site, of a precursor, a fragment of one, an inhibitor, a co-reactant or a by-product. The second reactant is a small molecule that stands for one site of a surface, and its other groups only cap the bonds that would go on into the solid. It's free in the gas, so it lacks the solid's stiffness, crowding and neighbouring sites, and a cap that bends round and binds can set a value or a trend. Each molecule is taken as a monomer, though some dimerise, as many of Al's do. The entropies and rates are those of two free molecules, so they don't give a chance of sticking to a surface. The reaction was listed by rule, so the same pair may react faster in another way, and its molecules may never have been made. A complex may be held by a cap, and needn't be the lowest. Formulas show which atoms were joined at the start, and no multiple bonds.", "method": {"program": "PySCF 2.15.1, in Gaussian basis sets with density fitting. Elements beyond Kr have scalar-relativistic core potentials, and lighter ones no relativity.", "search": "The learned potential OrbMol-v2 searched each molecule's shapes, conformers and spins. It sought the path from random guesses with the bonds half made, and by drawing the free molecules together, and followed each saddle down on both sides. Isomers of one complex are taken to interconvert freely.", "structures": "The lowest few forms of each molecule and the lowest path's saddles were relaxed in ωB97X-D3(BJ), in def2-TZVP with def2-SVP on C and H. So were that path's intermediates, and the reactants' complex and the deepest one where the potential binds them by over 34 kJ/mol, in one whole spin. That functional also gave the harmonic vibrations (by finite differences), the dipoles, the Mayer bond orders and the Hirshfeld charges, whose free atoms are spherical, spin-restricted Hartree–Fock ones.", "energies": "Single points on those structures in def2-TZVPD, with no counterpoise correction. ωB97M-V is the main method, and each molecule has the spin that is lowest in it. Open shells are unrestricted, and so is a singlet saddle, pair's complex or molecule with a partly filled d shell, where ωB97X-D3(BJ) finds that lower. Those states were tested for stability only in that functional, from which the others start. The d⁰ molecules of Cr, Ru and Os were tested too, unless a doubt says otherwise, but are taken as open shells only where all four functionals prefer that by 8 kJ/mol or more, since exact exchange favours it. Other singlet molecules are restricted and untested. r²SCAN has no exact exchange, and usually puts barriers too low. Spin–orbit coupling is left out, but for the levels of free O, OH and halogen atoms, which are from separate first-order PBE0 runs in our DFT code.", "CCSD(T)": "On restricted Hartree–Fock orbitals with a frozen core, in def2-TZVPP, plus MP2's change on going to def2-QZVPP. It isn't extrapolated to a complete basis. Transition metals' outer s and p shells, and the d shells of Ga to Br and In to I, are correlated in these valence bases with no counterpoise correction, which overbinds their saddles and complexes (by up to 26 kJ/mol, or 39%, in a few tests in MP2).", "thermal_terms": "Ideal gases at 1 bar, of rigid rotors with unscaled harmonic vibrations, each in one conformer. The entropy of modes under about 100 cm⁻¹ is damped by Grimme's formula. All the methods share these terms.", "rates": "Transition-state theory from the free reactants over each saddle, with Eckart's tunnelling. That is in series with their meeting, as hard spheres 5 Å across, and with the products' parting, by detailed balance with such a meeting (or for a single product, with its falling apart at kT/h). They're forward rates, in the limit of high pressure, with any complex in a steady state. An error of 10 kJ/mol changes one eightfold at 300 °C. The shared entropies' error can be tenfold too, and isn't in the spread."}, "known_errors": ["Against measurements on small molecules, ωB97M-V missed three of our five marks. Its reaction enthalpies are off by 7 kJ/mol on average (8%) in 27 cases with no transition metal, which passed, and by 20 (24%) in 14 with one, which missed. Its 16 rates of abstraction are off threefold on average, which passed. Its 12 other rates are off twentyfold, and their changes between like cases by 106%, which missed. The worst are its only two of transition metals: Ti(NMe2)4 with NH3 is ten million times too slow, for no known reason, and Fe(CO)4 with H2, which changes spin, 20,000 times too fast. Its 20 activation energies are off by 7 kJ/mol (42%), which missed. In that order CCSD(T), which lacks that Ti case, is off by 6%, 16%, elevenfold, eightfold and 21%. Four more cases have no calculated rate. Nearly all the rates are of silanes and germanes, and none is of Mo, W, Ru, Rh or Ir, nor of an exchange between centres, a silylation, an addition to an oxo or a transfer of O.", "In 47 random cases with a rate, most of them small, a separate search from other random starts gave one over ten times higher in 1 (2%), by 300,000 times, and over ten times lower in 2.", "DFT refines only the potential's lowest saddle for a stage, unless that fails. ", "No site's model was checked against a measurement on a surface. So a small difference between two sites may be chance."], "molecules": {"SiCl(CH3)3": {"spin": "singlet", "reacting_bonds": ["C–H 1.10 Å, order 0.93"], "charges_e": ["C -0.24"], "dipole_D": 2.32, "symmetry_number": 3}, "Si(O)(OSiH3)3": {"spin": "doublet", "dipole_D": 1.33, "symmetry_number": 1}, "SiCl(CH2)(CH3)2": {"spin": "doublet", "dipole_D": 2.28, "symmetry_number": 1}, "Si(OH)(OSiH3)3": {"spin": "singlet", "reacting_bonds": ["O–H 0.96 Å, order 0.93"], "charges_e": ["O -0.31"], "dipole_D": 0.85, "symmetry_number": 1}}, "reaction_enthalpy_at_298_K_kJ_mol": {"ωB97M-V": -81.3, "PW6B95-D3(BJ)": -76.8, "PBE0-D3(BJ)": -80.6, "r²SCAN-D4": -83.0, "CCSD(T)": -91.0, "range": "14.2 kJ/mol, 17% of their mean size", "signs": "agree"}, "of_which_zero_point_kJ_mol": -4.7, "reaction_entropy_at_298_K_J_mol_K": 8.4, "ωB97M-V_reaction_free_energy_at_1_bar_kJ_mol": {"100 °C": -84.6, "200 °C": -85.9, "300 °C": -87.4, "400 °C": -89.0}, "paths": [{"whole_spin": "doublet", "tries": 224, "path": "The lowest found. A lower one may exist.", "stages": [{"saddle_between": "the reactants' complex and the products' complex, by descents on the potential, whose saddle is like this one", "imaginary_mode_cm-1": "563i", "enthalpy_over_the_free_reactants_at_298_K_kJ_mol": {"ωB97M-V": -16.3, "PW6B95-D3(BJ)": -28.8, "PBE0-D3(BJ)": -30.2, "r²SCAN-D4": -36.0, "range": "19.7 kJ/mol, 71% of their mean size", "signs": "agree"}, "of_which_zero_point_kJ_mol": -6.2, "entropy_at_298_K_J_mol_K": -209.7, "parting": ["C–H 1.18 Å, order 0.74"], "forming": ["O–H 1.40 Å, order 0.24"], "charge_on_the_first_reactants_atoms_e": 0.19, "spin_on_them": 0.33, "structure_Å": "C 0.00 0.00 0.00; H 1.03 0.23 0.32; H -0.51 0.95 -0.21; H 0.04 -0.58 -0.94; Si -0.89 -0.95 1.33; C -0.08 -2.60 1.60; H 0.98 -2.52 1.90; H -0.57 -3.14 2.53; H -0.17 -3.30 0.76; C -1.04 0.01 2.91; H -0.03 0.27 3.28; H -1.55 -0.59 3.67; H -1.60 0.94 2.75; Cl -2.81 -1.34 0.60; O -1.05 -3.88 3.62; Si -2.70 -3.92 3.55; O -3.13 -4.89 4.77; Si -2.96 -6.49 5.11; H -2.48 -7.22 3.91; H -4.28 -7.02 5.53; H -1.98 -6.66 6.22; O -3.32 -2.44 3.79; Si -4.73 -1.64 3.52; H -4.42 -0.21 3.30; H -5.43 -2.20 2.34; H -5.60 -1.78 4.71; O -3.24 -4.52 2.16; Si -3.36 -4.86 0.57; H -2.08 -4.57 -0.12; H -4.45 -4.07 -0.04; H -3.66 -6.31 0.43"}], "lowest_complexes_found": [{"what": "the products' complex", "enthalpy_over_the_free_reactants_at_298_K_kJ_mol": {"ωB97M-V": -108.8, "PW6B95-D3(BJ)": -107.1, "PBE0-D3(BJ)": -110.6, "r²SCAN-D4": -109.4, "range": "3.5 kJ/mol, 3% of their mean size", "signs": "agree"}, "entropy_at_298_K_J_mol_K": -185.2, "parting": ["C–H 3.17 Å, order 0.00"], "forming": ["O–H 0.97 Å, order 0.91"], "charge_on_the_first_reactants_atoms_e": 0.26, "spin_on_them": 0.99}, {"what": "the reactants' complex", "enthalpy_over_the_free_reactants_at_298_K_kJ_mol": {"ωB97M-V": -29.0, "PW6B95-D3(BJ)": -33.4, "PBE0-D3(BJ)": -28.1, "r²SCAN-D4": -30.2, "range": "5.3 kJ/mol, 18% of their mean size", "signs": "agree"}, "entropy_at_298_K_J_mol_K": -190.9, "parting": ["C–H 1.10 Å, order 0.92"], "forming": ["O–H 2.63 Å, order 0.00"], "charge_on_the_first_reactants_atoms_e": 0.13, "spin_on_them": 0.06}]}], "rates": {"°C": [100, 200, 300, 400], "log10_rate_constant_cm3_per_molecule_and_s": {"ωB97M-V": [-15.1, -15.5, -15.7, -15.8], "PW6B95-D3(BJ)": [-13.4, -14.1, -14.5, -14.8], "PBE0-D3(BJ)": [-13.2, -13.9, -14.4, -14.7], "r²SCAN-D4": [-12.4, -13.3, -13.9, -14.2], "range": [2.7, 2.2, 1.8, 1.6]}, "ωB97M-V_log10_chance_per_collision": [-5.6, -6.0, -6.2, -6.3], "ωB97M-V_limited_at_300_°C_by": "a saddle", "ωB97M-V_tunnelling_factor_at_the_highest_saddle": [1.0, 1.0, 1.0, 1.0]}, "doubts": ["Some of these results are doubtful; see the notes after them."], "notes_on_the_results": {"doubts": ["Its highest saddle lies below the free reactants in electronic energy, where transition-state theory overstates the rate. No barrier was sought on the way into the complex before it."]}, "run_times": ["search over shapes, conformers and spins, with the learned potential OrbMol-v2, 4 runs (13 to 18 atoms): 27 to 70 s each on 4 vCPUs (AMD EPYC, Intel Xeon).", "ωB97X-D3(BJ) relaxations and vibrations, and single points in four functionals, in PySCF, 2 runs (13 to 14 atoms): 277 to 279 s each on 8 vCPUs (AMD EPYC, Intel Xeon).", "ωB97X-D3(BJ) relaxations and vibrations, and single points in four functionals, in PySCF, 2 runs (17 to 18 atoms): 841 to 2,027 s each on 16 vCPUs (AMD EPYC, Intel Xeon).", "search for a reaction's path, with the learned potential OrbMol-v2, 2 runs (31 atoms): 780 to 884 s each on 16 vCPUs (AMD EPYC).", "ωB97X-D3(BJ) saddle search and vibrations, and single points in four functionals, in PySCF (31 atoms): 6,129 s on 32 vCPUs (Intel Xeon).", "ωB97X-D3(BJ) relaxation of a complex, its vibrations, and single points in four functionals, in PySCF, 2 runs (31 atoms): 6,016 to 6,280 s each on 32 vCPUs (AMD EPYC).", "CCSD(T) in a triple-zeta basis, and MP2 in that and a quadruple-zeta one, in PySCF, 2 runs (13 to 14 atoms): 504 to 2,726 s each on 16 vCPUs (AMD EPYC).", "CCSD(T) in a triple-zeta basis, and MP2 in that and a quadruple-zeta one, in PySCF, 2 runs (17 to 18 atoms): 2,773 to 15,304 s each on 32 vCPUs (AMD EPYC, Intel Xeon)."]}